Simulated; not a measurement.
{"property": "how strain changes a point defect's energies", "host": "rutile GeO2", "formula": "GeO2", "defect": "Hg on a site of Ge", "symbol": "Hg_Ge", "method": "Plane-wave PAW DFT, in a supercell of 144 sites with one k-point away from Γ, Gaussian smearing of 0.01 eV and no symmetry, at 0 K and without vibrations, dispersion or spin–orbit coupling. Each charge starts from its own lowest site, structure and spin, which a search of many sites, rebonded shapes and random moves had found in r²SCAN and HSE06, without strain. HSE06 relaxed the atoms to 0.005 eV/Å without strain, and to 0.01 at each strain of the series. DD-r²SCAN and r²SCAN each moved the atoms again, without strain. Each method has its own lattice and elastic constants, and its cutoff's middle is 510 eV in HSE06, 570 eV in DD-r²SCAN and 570 eV in r²SCAN. DD-r²SCAN is a dielectric-dependent global hybrid on r²SCAN, whose 24.9% of exact exchange is the inverse of r²SCAN's optical permittivity. G₀W₀ gives only the slope of the host's gap, on r²SCAN's orbitals and lattice and among 4×4×4 k-points, and warned that its gap or screening isn't converged. Each relaxed cell was searched for lower electronic states, with an open shell's net spin held. A strained one starts from the unstrained structure and magnetic order, so another form may come lower under strain. Dipoles come from the stress less the perfect supercell's, averaged over the defect's own symmetry. Charged formation energies have Kumagai and Oba's correction, with r²SCAN's static permittivity and its slope in the strain. Their dipoles take the band edge's own slope, in place of the program's estimated offset.", "known_error": "Against measurements, and as a share of their mean size, HSE06 missed the volumes of 12 dopants in Si, Ge, GaAs and diamond by 20% on average, the pressure shifts of 16 levels in Si, Ge, GaAs and InP by 19%, and the traceless dipoles of 6 defects in Si and diamond by 26%, with every clear sign right. Most of those levels' shifts are largely the band's own. No other host was checked, and so no oxide or nitride.", "definitions": "Strain and stress are positive in tension. The conventional cell's a lies along x and its b in the plane of x and y, and tensors are listed as xx, yy, zz, yz, xz and xy. The elastic dipole is minus the formation energy's slope in the strain, with the atoms' chemical potentials fixed. The relaxation volume is that energy's slope in the pressure, where 1 Å³ is 6.24 meV/GPa. It's the crystal's change of volume at a fixed number of sites. An atom's listed neighbours are only its nearest, and may leave out bonds that are over about a tenth longer. A charged defect's values depend on where its electrons go, and have the Fermi level tied to the valence band's top unless they name the conduction band. Where a strain splits either edge, dipoles and slopes take its mean, while the series takes the highest valence state and the lowest conduction one. Under biaxial strain the crystal is a film on the named plane with a free face, and under uniaxial stress a bar along the named direction with free sides, both by linear elasticity. The values hold only for the printed form and its copies under the host's symmetry. Any form on an unlike site or along an unlike bond wasn't strained, though it can lie close in energy and have slopes of the other sign.", "notes": ["By the search it can also take the charge +1 and +2, at which it wasn't strained.", "All the methods share a supercell and k-point that needn't have the host's symmetry. Where an unpaired electron has nearly equal orbitals to choose from, that can pick one or turn the dipole.", "At a biaxial strain of -2% in HSE06, the charge -1 may have changed its form, as its energy is 131 meV lower than the stresses account for."], "host_crystal": {"space_group": "P4_2/mnm", "a_b_c_Å": {"HSE06": [4.408, 4.408, 2.861], "DD-r²SCAN": [4.369, 4.369, 2.844], "r²SCAN": [4.412, 4.412, 2.87]}, "volume_per_atom_Å3": {"HSE06": 9.27, "DD-r²SCAN": 9.05, "r²SCAN": 9.31}, "bulk_modulus_GPa": {"HSE06": 244, "DD-r²SCAN": 274, "r²SCAN": 241}, "elastic_constants_in_HSE06_GPa": {"C11": 330, "C12": 179, "C13": 183, "C33": 603, "C44": 158, "C66": 261}, "band_gap_eV": {"HSE06": 3.85, "DD-r²SCAN": 5.43, "r²SCAN": 2.5}, "gap_under_pressure_meV_per_GPa": {"HSE06": 52.8, "DD-r²SCAN": 52.1, "r²SCAN": 51.4, "G₀W₀": 64.3}, "dipole_to_add_per_unit_charge_for_the_conduction_band_in_HSE06_eV": [11.6, 11.6, 20.1, 0.0, 0.0, 0.0]}, "states": [{"charge": 0, "net_spin_μB": 2, "structure_in_HSE06": {"point_group_within_0.04_Å": "mmm", "in_words": "One Hg has 6 O at 2.05 to 2.07 Å, and lies on a site of Ge, which in the perfect crystal has 6 neighbours at a mean 1.89 Å. The largest moments, in μB, are 0.55 on Hg, 0.21 on O, 0.21 on O and 0.21 on O.", "nearest_atoms_Å": ["Hg 0.00 0.00 0.00", "O -1.45 -1.45 0.00", "O 1.45 1.45 0.00", "O 0.91 -0.91 1.62", "O -0.91 0.91 -1.62", "O -0.91 0.91 1.62", "O 0.91 -0.91 -1.62"]}, "Bader_charges_and_volumes_in_HSE06": "Hg +1.63 e and 12.5 Å³; the perfect host's Ge +2.64 e and 5.9 Å³; the perfect host's O -1.32 e and 11.0 Å³", "elastic_dipole_eV": {"HSE06": [15.9, 15.9, 25.3, 0.0, 0.0, 2.3], "DD-r²SCAN": [17.1, 17.1, 26.7, 0.0, 0.0, 2.3], "r²SCAN": [16.2, 16.2, 25.7, 0.0, 0.0, 2.7]}, "relaxation_volume_Å3": {"HSE06": 11.3, "DD-r²SCAN": 11.0, "r²SCAN": 11.8}, "slopes_of_the_formation_energy": {"meV_per_%_of_biaxial_strain": {"(0 0 1)": {"HSE06": -164, "DD-r²SCAN": -180, "r²SCAN": -167}}, "meV_per_%_of_strain_under_uniaxial_stress": {"[1 0 0]": {"HSE06": -45, "DD-r²SCAN": -47, "r²SCAN": -44}}}}, {"charge": -1, "net_spin_μB": 1, "structure_in_HSE06": {"point_group_within_0.04_Å": "mmm", "in_words": "One Hg has 6 O at 2.08 to 2.15 Å, and lies on a site of Ge, which in the perfect crystal has 6 neighbours at a mean 1.89 Å. The largest moments, in μB, are 0.32 on Hg, 0.15 on O, 0.15 on O and 0.15 on O.", "nearest_atoms_Å": ["Hg 0.00 0.00 0.00", "O 0.91 -0.91 1.63", "O -0.91 0.91 -1.63", "O -0.91 0.91 1.63", "O 0.91 -0.91 -1.63", "O -1.52 -1.52 0.00", "O 1.52 1.52 0.00"]}, "Bader_charges_and_volumes_in_HSE06": "Hg +1.47 e and 13.1 Å³", "elastic_dipole_eV": {"HSE06": [24.7, 24.7, 27.4, 0.0, 0.0, 8.5], "DD-r²SCAN": [26.7, 26.7, 29.0, 0.0, 0.0, 9.0], "r²SCAN": [24.6, 24.6, 27.7, 0.0, 0.0, 8.2]}, "relaxation_volume_Å3": {"HSE06": 16.5, "DD-r²SCAN": 15.8, "r²SCAN": 16.7}, "relaxation_volume_with_the_Fermi_level_at_the_conduction_band_Å3": {"HSE06": 8.0, "DD-r²SCAN": 7.5, "r²SCAN": 8.4}, "slopes_of_the_formation_energy": {"meV_per_%_of_biaxial_strain": {"(0 0 1)": {"HSE06": -327, "DD-r²SCAN": -357, "r²SCAN": -322}}, "meV_per_%_of_strain_under_uniaxial_stress": {"[1 0 0]": {"HSE06": -90, "DD-r²SCAN": -93, "r²SCAN": -85}}}}, {"charge": -2, "net_spin_μB": 0, "structure_in_HSE06": {"point_group_within_0.1_Å": "mmm", "in_words": "One Hg has 6 O at 2.14 to 2.18 Å, and lies on a site of Ge, which in the perfect crystal has 6 neighbours at a mean 1.89 Å. The host's other largest moves are O by 0.32 Å, O by 0.32 Å, O by 0.32 Å and O by 0.32 Å.", "nearest_atoms_Å": ["Hg 0.00 0.00 0.00", "O -1.51 -1.51 0.00", "O 1.51 1.51 0.00", "O 0.94 -0.94 1.72", "O -0.95 0.95 -1.72", "O -0.95 0.95 1.72", "O 0.94 -0.94 -1.72"]}, "Bader_charges_and_volumes_in_HSE06": "Hg +1.23 e and 14.0 Å³", "elastic_dipole_eV": {"HSE06": [28.1, 28.1, 37.6, 0.0, 0.0, 7.7], "DD-r²SCAN": [30.4, 30.4, 39.7, 0.0, 0.0, 7.9], "r²SCAN": [28.0, 28.0, 37.2, 0.0, 0.0, 7.7]}, "relaxation_volume_Å3": {"HSE06": 19.4, "DD-r²SCAN": 18.7, "r²SCAN": 19.6}, "relaxation_volume_with_the_Fermi_level_at_the_conduction_band_Å3": {"HSE06": 2.5, "DD-r²SCAN": 2.0, "r²SCAN": 3.1}, "slopes_of_the_formation_energy": {"meV_per_%_of_biaxial_strain": {"(0 0 1)": {"HSE06": -334, "DD-r²SCAN": -365, "r²SCAN": -332}}, "meV_per_%_of_strain_under_uniaxial_stress": {"[1 0 0]": {"HSE06": -92, "DD-r²SCAN": -96, "r²SCAN": -88}}}}], "levels": [{"transition": "(0/-1)", "above_the_valence_band_eV": {"HSE06": 1.66, "DD-r²SCAN": 2.37, "r²SCAN": 1.01}, "growth_of_its_distance_from_the_valence_band_meV_per_GPa": {"HSE06": 32, "DD-r²SCAN": 30, "r²SCAN": 30}, "growth_of_its_distance_from_the_conduction_band_meV_per_GPa": {"HSE06": 21, "DD-r²SCAN": 22, "r²SCAN": 21}}, {"transition": "(-1/-2)", "above_the_valence_band_eV": {"HSE06": 2.45, "DD-r²SCAN": 3.08, "r²SCAN": 1.76}, "growth_of_its_distance_from_the_valence_band_meV_per_GPa": {"HSE06": 18, "DD-r²SCAN": 18, "r²SCAN": 18}, "growth_of_its_distance_from_the_conduction_band_meV_per_GPa": {"HSE06": 35, "DD-r²SCAN": 34, "r²SCAN": 33}}], "agreement_of_the_methods": "Each of the defect's volumes and slopes has 3 methods. Of the 15 that aren't close to zero, they agree on every sign, and their range is a median 7% of the largest size. They agree on the order of the charges' volumes.", "series_in_HSE06": {"hydrostatic_pressure": {"volume_change_%": [-1.5, 0.0, 1.5], "pressure_GPa": [3.84, 0.0, -3.49], "band_gap_eV": [4.052, 3.854, 3.665], "charge_0": {"change_in_formation_energy_meV": [264, 0, -254], "mean_distance_from_Hg_to_its_6_nearest_O_Å": [2.052, 2.062, 2.073]}, "charge_-1": {"change_in_formation_energy_meV": [385, 0, -370], "mean_distance_from_Hg_to_its_6_nearest_O_Å": [2.093, 2.103, 2.114]}, "charge_-2": {"change_in_formation_energy_meV": [454, 0, -437], "mean_distance_from_Hg_to_its_6_nearest_O_Å": [2.154, 2.165, 2.175]}, "(0/-1)_above_the_valence_band_eV": [1.783, 1.662, 1.546], "(-1/-2)_above_the_valence_band_eV": [2.514, 2.445, 2.379]}, "biaxial_strain_on_(0 0 1)": {"strain_%": [-2.0, -1.0, 0.0, 1.0, 2.0], "stress_GPa": [-8.97, -4.23, 0.0, 3.73, 6.98], "volume_change_per_unit_strain": 1.39, "band_gap_eV": [4.126, 3.977, 3.854, 3.756, 3.685], "rise_of_the_valence_top_beyond_its_mean_slope_meV": [-15, -4, 0, -4, -15], "charge_0": {"change_in_formation_energy_meV": [369, 174, 0, -152, -282], "mean_distance_from_Hg_to_its_6_nearest_O_Å": [2.046, 2.054, 2.062, 2.07, 2.078]}, "charge_-1": {"change_in_formation_energy_meV": [517, 344, 0, -313, -593], "mean_distance_from_Hg_to_its_6_nearest_O_Å": [2.093, 2.095, 2.103, 2.111, 2.119]}, "charge_-2": {"change_in_formation_energy_meV": [745, 357, 0, -322, -607], "mean_distance_from_Hg_to_its_6_nearest_O_Å": [2.148, 2.157, 2.165, 2.173, 2.18]}, "(0/-1)_above_the_valence_band_eV": [1.81, 1.831, 1.662, 1.502, 1.35], "(-1/-2)_above_the_valence_band_eV": [2.673, 2.458, 2.445, 2.436, 2.432]}, "uniaxial_stress_along_[1 0 0]": {"strain_%": [-1.0, 0.0, 1.0], "stress_GPa": [-2.19, 0.0, 2.19], "volume_change_per_unit_strain": 0.38, "band_gap_eV": [3.891, 3.854, 3.829], "rise_of_the_valence_top_beyond_its_mean_slope_meV": [-7, 0, -6], "charge_0": {"change_in_formation_energy_meV": [41, 0, -48], "mean_distance_from_Hg_to_its_6_nearest_O_Å": [2.06, 2.062, 2.065]}, "charge_-1": {"change_in_formation_energy_meV": [92, 0, -89], "mean_distance_from_Hg_to_its_6_nearest_O_Å": [2.102, 2.103, 2.106]}, "charge_-2": {"change_in_formation_energy_meV": [101, 0, -86], "mean_distance_from_Hg_to_its_6_nearest_O_Å": [2.163, 2.165, 2.167]}, "(0/-1)_above_the_valence_band_eV": [1.713, 1.662, 1.622], "(-1/-2)_above_the_valence_band_eV": [2.454, 2.445, 2.448]}}, "run_times": ["HSE06 relaxation and search for lower states of the perfect supercell, in the DFT code (144 atoms): 21 s on one H200.", "HSE06 relaxation and search for lower states, in the DFT code, 4 runs (144 atoms): 25 to 42 s each on one H100.", "HSE06 relaxations and searches for lower states under strain of the perfect supercell, in the DFT code, 2 runs (144 atoms): 35 to 42 s each on one H200.", "HSE06 relaxations and searches for lower states under strain of the perfect supercell, in the DFT code (144 atoms): 75 s on one H100.", "HSE06 relaxations and searches for lower states under strain, in the DFT code, 3 runs (144 atoms): 142 to 166 s each on one H100.", "DD-r²SCAN relaxation and search for lower states of the perfect supercell, in the DFT code (144 atoms): 28 s on one H200.", "DD-r²SCAN relaxation and search for lower states, in the DFT code, 3 runs (144 atoms): 31 to 39 s each on one H100.", "r²SCAN relaxation and search for lower states of the perfect supercell, in the DFT code (144 atoms): 155 s on 8 vCPUs (Intel Xeon).", "r²SCAN relaxation and search for lower states, in the DFT code, 3 runs (144 atoms): 196 to 346 s each on 8 vCPUs (AMD EPYC 9755, Intel Xeon)."]}